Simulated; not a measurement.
{"reaction": "MoO2I2 + Si2H6 → MoH(O)2I + SiH3SiH2I", "what": "Exchange of ligands in the gas: I on Mo changes places with H on the Si of Si2H6.", "about": "One reaction of two uncharged molecules in the gas. The first is a precursor for atomic layer or chemical vapour deposition, a fragment of one or the product of its earlier exchanges, and the other a co-reactant, etchant, by-product or radical that it may meet. Such reactions run where doses overlap, and are only analogues of those on a surface. The reaction was listed by rule, so the same pair may react faster in another way, and its molecules may never have been made. Each is taken as a monomer, though some, such as BH3 and many of Al's, dimerise. Formulas show which atoms are joined, and no multiple bonds.", "method": {"program": "PySCF 2.15.1, in Gaussian basis sets with density fitting. Elements beyond Kr have scalar-relativistic core potentials, and lighter ones no relativity.", "search": "The learned potential OrbMol-v2 searched each molecule's shapes, conformers and spins. It sought the path from random guesses with the bonds half made, and by drawing the free molecules together, and followed each saddle down on both sides. Isomers of one complex are taken to interconvert freely.", "structures": "The lowest few forms of each molecule and the lowest path's saddles were relaxed in ωB97X-D3(BJ), in def2-TZVP with def2-SVP on C and H. So were that path's intermediates, and the reactants' complex and the deepest one where the potential binds them by over 34 kJ/mol, in one whole spin. That functional also gave the harmonic vibrations (by finite differences), the dipoles, the Mayer bond orders and the Hirshfeld charges, whose free atoms are spherical, spin-restricted Hartree–Fock ones.", "energies": "Single points on those structures in def2-TZVPD, with no counterpoise correction. ωB97M-V is the main method, and each molecule has the spin that is lowest in it. Open shells are unrestricted, and so is a singlet saddle, pair's complex or molecule with a partly filled d shell, where ωB97X-D3(BJ) finds that lower. Those states were tested for stability only in that functional, from which the others start. The d⁰ molecules of Cr, Ru and Os were tested too, unless a doubt says otherwise, but are taken as open shells only where all four functionals prefer that by 8 kJ/mol or more, since exact exchange favours it. Other singlet molecules are restricted and untested. r²SCAN has no exact exchange, and usually puts barriers too low. Spin–orbit coupling is left out, but for the levels of free O, OH and halogen atoms, which are from separate first-order PBE0 runs in our DFT code.", "CCSD(T)": "On restricted Hartree–Fock orbitals with a frozen core, in def2-TZVPP, plus MP2's change on going to def2-QZVPP. It isn't extrapolated to a complete basis. Transition metals' outer s and p shells, and the d shells of Ga to Br and In to I, are correlated in these valence bases with no counterpoise correction, which overbinds their saddles and complexes (by up to 26 kJ/mol, or 39%, in a few tests in MP2).", "thermal_terms": "Ideal gases at 1 bar, of rigid rotors with unscaled harmonic vibrations, each in one conformer. The entropy of modes under about 100 cm⁻¹ is damped by Grimme's formula. All the methods share these terms.", "rates": "Transition-state theory from the free reactants over each saddle, with Eckart's tunnelling. That is in series with their meeting, as hard spheres 5 Å across, and with the products' parting, by detailed balance with such a meeting (or for a single product, with its falling apart at kT/h). They're forward rates, in the limit of high pressure, with any complex in a steady state. An error of 10 kJ/mol changes one eightfold at 300 °C. The shared entropies' error can be tenfold too, and isn't in the spread."}, "known_errors": ["Against measurements on small molecules, ωB97M-V missed three of our five marks. Its reaction enthalpies are off by 7 kJ/mol on average (8%) in 27 cases with no transition metal, which passed, and by 20 (24%) in 14 with one, which missed. Its 16 rates of abstraction are off threefold on average, which passed. Its 12 other rates are off twentyfold, and their changes between like cases by 106%, which missed. The worst are its only two of transition metals: Ti(NMe2)4 with NH3 is ten million times too slow, for no known reason, and Fe(CO)4 with H2, which changes spin, 20,000 times too fast. Its 20 activation energies are off by 7 kJ/mol (42%), which missed. In that order CCSD(T), which lacks that Ti case, is off by 6%, 16%, elevenfold, eightfold and 21%. Four more cases have no calculated rate. Nearly all the rates are of silanes and germanes, and none is of Mo, W, Ru, Rh or Ir, nor of an exchange between centres, a silylation, an addition to an oxo or a transfer of O.", "In 47 random cases with a rate, most of them small, a separate search from other random starts gave one over ten times higher in 1 (2%), by 300,000 times, and over ten times lower in 2.", "DFT refines only the potential's lowest saddle for a stage, unless that fails. "], "molecules": {"MoO2I2": {"spin": "singlet", "reacting_bonds": ["Mo–I 2.57 Å, order 1.12"], "charges_e": ["Mo +0.75"], "dipole_D": 1.74, "symmetry_number": 2}, "Si2H6": {"spin": "singlet", "reacting_bonds": ["Si–H 1.49 Å, order 0.95"], "charges_e": ["Si +0.20"], "dipole_D": 0.0, "symmetry_number": 6}, "MoH(O)2I": {"spin": "singlet", "reacting_bonds": ["Mo–H 1.70 Å, order 0.93"], "charges_e": ["Mo +0.79"], "dipole_D": 1.96, "symmetry_number": 1}, "SiH3SiH2I": {"spin": "singlet", "reacting_bonds": ["Si–I 2.43 Å, order 1.12"], "charges_e": ["Si +0.19"], "dipole_D": 1.35, "symmetry_number": 1}}, "reaction_enthalpy_at_298_K_kJ_mol": {"ωB97M-V": 44.9, "PW6B95-D3(BJ)": 58.1, "PBE0-D3(BJ)": 55.2, "r²SCAN-D4": 63.4, "CCSD(T)": 60.6, "range": "18.5 kJ/mol, 33% of their mean size", "signs": "agree"}, "of_which_zero_point_kJ_mol": -0.2, "reaction_entropy_at_298_K_J_mol_K": 25.9, "ωB97M-V_reaction_free_energy_at_1_bar_kJ_mol": {"100 °C": 35.2, "200 °C": 32.5, "300 °C": 29.8, "400 °C": 27.1}, "paths": [{"whole_spin": "singlet", "tries": 192, "path": "The lowest found. A lower one may exist.", "stages": [{"saddle_between": "the reactants' complex and the products' complex, by descents in DFT", "imaginary_mode_cm-1": "210i", "enthalpy_over_the_free_reactants_at_298_K_kJ_mol": {"ωB97M-V": 109.2, "PW6B95-D3(BJ)": 101.9, "PBE0-D3(BJ)": 97.6, "r²SCAN-D4": 111.9, "CCSD(T)": 109.3, "range": "14.3 kJ/mol, 13% of their mean size", "signs": "agree"}, "of_which_zero_point_kJ_mol": 3.6, "entropy_at_298_K_J_mol_K": -163.8, "parting": ["Mo–I 2.79 Å, order 0.72", "Si–H 1.76 Å, order 0.34"], "forming": ["Mo–H 1.76 Å, order 0.54", "Si–I 2.71 Å, order 0.61"], "other_bonds_between_the_two": ["Mo–Si 3.20 Å, order 0.21"], "charge_on_the_first_reactants_atoms_e": -0.04, "structure_Å": "Mo 0.00 0.00 0.00; I -1.86 0.32 1.84; I 0.96 2.39 1.06; O 0.82 -1.39 0.41; O -0.87 -0.22 -1.41; Si 2.91 1.25 -0.44; H 2.86 2.12 -1.64; H 1.34 0.63 -0.95; H 3.32 -0.14 -0.80; Si 4.42 1.96 1.18; H 5.82 1.67 0.77; H 4.23 3.42 1.40; H 4.11 1.23 2.44"}], "lowest_complexes_found": [{"what": "the products' complex", "enthalpy_over_the_free_reactants_at_298_K_kJ_mol": {"ωB97M-V": 34.9, "PW6B95-D3(BJ)": 38.6, "PBE0-D3(BJ)": 35.0, "r²SCAN-D4": 56.7, "range": "21.8 kJ/mol, 53% of their mean size", "signs": "agree"}, "entropy_at_298_K_J_mol_K": -149.4, "parting": ["Mo–I 2.85 Å, order 0.60", "Si–H 2.67 Å, order 0.00"], "forming": ["Mo–H 1.71 Å, order 0.84", "Si–I 2.48 Å, order 0.97"], "charge_on_the_first_reactants_atoms_e": -0.06}]}], "rates": {"°C": [100, 200, 300, 400], "log10_rate_constant_cm3_per_molecule_and_s": {"ωB97M-V": [-30.3, -27.0, -24.8, -23.3], "PW6B95-D3(BJ)": [-29.3, -26.2, -24.2, -22.7], "PBE0-D3(BJ)": [-28.7, -25.7, -23.8, -22.4], "r²SCAN-D4": [-30.7, -27.3, -25.1, -23.5], "CCSD(T)": [-30.4, -27.0, -24.8, -23.3], "range": [2.0, 1.6, 1.3, 1.1]}, "ωB97M-V_log10_chance_per_collision": [-20.8, -17.6, -15.4, -13.9], "ωB97M-V_limited_at_300_°C_by": "a saddle", "ωB97M-V_tunnelling_factor_at_the_highest_saddle": [1.0, 1.0, 1.0, 1.0]}, "run_times": ["search over shapes, conformers and spins, with the learned potential OrbMol-v2, 4 runs (5 to 8 atoms): 12 to 18 s each on 4 vCPUs (AMD EPYC, Intel Xeon).", "ωB97X-D3(BJ) relaxations and vibrations, and single points in four functionals, in PySCF, 2 runs (5 atoms): 144 to 438 s each on 8 vCPUs (AMD EPYC).", "ωB97X-D3(BJ) relaxations and vibrations, and single points in four functionals, in PySCF, 2 runs (8 atoms): 60 to 202 s each on 4 vCPUs (AMD EPYC).", "search for a reaction's path, with the learned potential OrbMol-v2, 2 runs (13 atoms): 257 to 629 s each on 16 vCPUs (AMD EPYC).", "ωB97X-D3(BJ) saddle search and vibrations, and single points in four functionals, in PySCF (13 atoms): 2,242 s on 16 vCPUs (Intel Xeon).", "ωB97X-D3(BJ) relaxation of a complex, its vibrations, and single points in four functionals, in PySCF (13 atoms): 1,337 s on 16 vCPUs (AMD EPYC).", "CCSD(T) in a triple-zeta basis, and MP2 in that and a quadruple-zeta one, in PySCF (13 atoms): 6,791 s on 32 vCPUs (AMD EPYC).", "CCSD(T) in a triple-zeta basis, and MP2 in that and a quadruple-zeta one, in PySCF, 3 runs (5 to 8 atoms): 176 to 1,362 s each on 8 vCPUs (AMD EPYC).", "CCSD(T) in a triple-zeta basis, and MP2 in that and a quadruple-zeta one, in PySCF (8 atoms): 59 s on 4 vCPUs (AMD EPYC)."]}